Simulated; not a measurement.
{"series": "The size of N on a site of O in crystals with a gap, at the charge 0", "what_changes": "the host", "about": "These values are gathered from the members' own records, and the series may have further members that aren't given here. A pair of members is compared in the methods that have both. The methods disagree on it if two put it in opposite orders, each by more than any stated margin, and it's otherwise too close to tell if one is within that margin. Signs are counted likewise. A percentage is null where the mean size is within the margin. Agreement between methods doesn't show that they're right.", "quantities": [{"quantity": "the relaxation volume, in Å³", "methods_and_checks": ["Plane-wave PAW DFT, from supercells' stresses, with each method on its own lattice. Against measurements, and as a share of their mean size, HSE06 missed the volumes of 12 dopants in Si, Ge, GaAs and diamond by 20% on average, the pressure shifts of 16 levels in Si, Ge, GaAs and InP by 19%, and the traceless dipoles of 6 defects in Si and diamond by 26%, with every clear sign right. Most of those levels' shifts are largely the band's own. No other host was checked, and so no oxide or nitride."], "members": [{"member": "bixbyite In2O3", "HSE06": 2.5, "r²SCAN": 2.4}, {"member": "bixbyite Sc2O3", "HSE06": 2.4, "DD-r²SCAN": 2.4, "r²SCAN": 2.3}, {"member": "bixbyite Y2O3", "HSE06": 2.9, "r²SCAN": 2.8}, {"member": "crystalline InGaZnO4 with Ga and Zn ordered", "HSE06": 2.5, "DD-r²SCAN": 2.5, "r²SCAN": 1.9}, {"member": "cuprite Cu2O", "HSE06": -1.7, "DD-r²SCAN": -1.4, "r²SCAN": -1.4}, {"member": "hexagonal La2O3", "HSE06": 3.3, "DD-r²SCAN": 3.6, "r²SCAN": 3.4}, {"member": "orthorhombic Si2N2O", "HSE06": 2.9, "r²SCAN": 3.3}, {"member": "polar orthorhombic HfO2", "HSE06": 1.9, "DD-r²SCAN": 1.9, "r²SCAN": 1.8}, {"member": "quartz-type GeO2", "HSE06": 1.8, "DD-r²SCAN": 2.1, "r²SCAN": 1.7}, {"member": "rhombohedral LaAlO3", "HSE06": 2.5, "DD-r²SCAN": 2.5, "r²SCAN": 2.4}, {"member": "rock-salt MgO"}, {"member": "rutile GeO2", "HSE06": 2.1, "DD-r²SCAN": 2.2, "r²SCAN": 2.1}, {"member": "rutile SnO2"}, {"member": "wurtzite ZnO", "HSE06": 1.2, "DD-r²SCAN": 1.2, "r²SCAN": 0.2}, {"member": "zircon-type HfSiO4", "r²SCAN": 2.5}, {"member": "zircon-type ZrSiO4", "HSE06": 2.7, "DD-r²SCAN": 2.7}, {"member": "α-Al2O3", "HSE06": 2.3, "DD-r²SCAN": 2.4, "r²SCAN": 2.3}, {"member": "α-quartz", "note": "This volume may depend on the supercell."}, {"member": "β-Ga2O3", "HSE06": 2.2, "DD-r²SCAN": 2.2, "r²SCAN": 2.1}, {"member": "θ-Al2O3"}]}]}